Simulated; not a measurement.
{"series": "Adsorption of compounds of Hf on bare MgO(100)", "what_changes": "the ligands", "about": "These values are gathered from the members' own records, and the series may have further members that aren't given here. A pair of members is compared in the methods that have both. The methods disagree on it if two put it in opposite orders, each by more than any stated margin, and it's otherwise too close to tell if one is within that margin. Signs are counted likewise. A percentage is null where the mean size is within the margin. Agreement between methods doesn't show that they're right.", "quantities": [{"quantity": "adsorption energy, in eV", "methods_and_checks": ["Plane-wave PAW DFT, with one adsorbate in a periodic slab's cell. A learned potential proposed the poses, r²SCAN+rVV10 relaxed the best, and the other functionals took its lowest structure, which they relaxed again on metals and left as it was elsewhere, so another form may be lower in them. Each value is for the lowest structure found in which the adsorbate stays whole, counted from the clean slab and the free adsorbate, and is negative for binding. A member that reacted in every start, or in effect in its lowest structure, is missing. Reactions weren't searched for and no barrier was calculated, so a member with no remark on a lower product may be only metastable too. Members can also differ in their cell, as each one's coverage shows, and unlike surfaces in their slab's thickness and in how fully they're ended."], "members": [{"member": "HfCl4", "note": "0.7 per nm²; Hf bonded to the surface's O at 1.92 Å, with 1 Mg–O bond of the slab opened; its class is unchecked against measurements", "r²SCAN+rVV10": -2.46, "rev-vdW-DF2": -2.03, "RPBE-D3": -2.16, "HSE06-D3": -2.95, "ωB97M-V": -2.57}, {"member": "Hf(NMe2)4", "note": "0.7 per nm²; Hf bonded to the surface's O at 2.23 Å; its class is unchecked against measurements", "r²SCAN+rVV10": -1.88, "rev-vdW-DF2": -1.4, "RPBE-D3": -2.06, "HSE06-D3": -2.34, "ωB97M-V": -2.02}, {"member": "HfCp(NMe2)3", "note": "0.7 per nm²; Hf bonded to the surface's O at 2.19 Å, with 1 Mg–O bond of the slab opened; its class is unchecked against measurements", "r²SCAN+rVV10": -1.07, "rev-vdW-DF2": -0.66, "RPBE-D3": -1.45, "HSE06-D3": -1.57, "ωB97M-V": -1.26}, {"member": "Hf(NEtMe)4", "note": "0.7 per nm²; Hf bonded to the surface's O at 2.24 Å; its class is unchecked against measurements", "r²SCAN+rVV10": -1.77, "rev-vdW-DF2": -1.26, "RPBE-D3": -2.05, "HSE06-D3": -2.32, "ωB97M-V": -1.95}], "agreement": {"margin": 0.05, "all methods": {"on_each_member's_sign": {"agree": 4, "disagree": 0}, "on_each_pair's_order": {"agree": 5, "disagree": 0, "too_close_to_tell": 1}}, "rev-vdW-DF2 against r²SCAN+rVV10": {"on_each_member's_sign": {"agree": 4, "disagree": 0}, "on_each_pair's_order": {"agree": 6, "disagree": 0}, "mean_difference": 0.458, "mean_absolute_difference_as_percent_of_the_mean_size": 25.5, "mean_absolute_difference_in_changes_between_members_as_percent_of_their_mean_size": 8.2}, "RPBE-D3 against r²SCAN+rVV10": {"on_each_member's_sign": {"agree": 4, "disagree": 0}, "on_each_pair's_order": {"agree": 5, "disagree": 0, "too_close_to_tell": 1}, "mean_difference": -0.135, "mean_absolute_difference_as_percent_of_the_mean_size": 15.9, "mean_absolute_difference_in_changes_between_members_as_percent_of_their_mean_size": 50.0}, "HSE06-D3 against r²SCAN+rVV10": {"on_each_member's_sign": {"agree": 4, "disagree": 0}, "on_each_pair's_order": {"agree": 5, "disagree": 0, "too_close_to_tell": 1}, "mean_difference": -0.5, "mean_absolute_difference_as_percent_of_the_mean_size": 27.9, "mean_absolute_difference_in_changes_between_members_as_percent_of_their_mean_size": 6.5}, "ωB97M-V against r²SCAN+rVV10": {"on_each_member's_sign": {"agree": 4, "disagree": 0}, "on_each_pair's_order": {"agree": 6, "disagree": 0}, "mean_difference": -0.155, "mean_absolute_difference_as_percent_of_the_mean_size": 8.6, "mean_absolute_difference_in_changes_between_members_as_percent_of_their_mean_size": 6.5}}}]}